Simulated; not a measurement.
{"property": "segregation of a dopant, solute or vacancy to a planar fault", "host": "SiC", "host_structure": "zinc-blende", "fault": "intrinsic stacking fault on (1 1 1)", "guest": "B on a site of C, at a charge of −1", "series": ["Guests on sites of C at the intrinsic stacking fault on (1 1 1) in zinc-blende SiC"], "definition": "A segregation energy is that of the cell with the guest at a site, less that with it at the reference, 12.9 Å from the fault's middle. A negative one means that the fault binds the guest. The cell has a uniform background of opposite charge, and no free carriers. The record is for this charge alone, which needn't be the stable one. The fault is polar: in r²SCAN an electron's potential energy steps by +0.25 eV across it, as the height rises towards the cation face. So a negative guest lies 0.250 eV higher anywhere above the fault, until free carriers screen the step. Its energies are shifted to count from the crystal on the other side, with the repeated cell's own field taken out. Every method takes r²SCAN's step, so they agree more than they otherwise would.", "method": "r²SCAN, with plane waves and PAW, in a fixed periodic cell of 264 sites, in which the faults lie 28 Å apart and the guest 10.7 Å from its images. The learned potential PET-MAD, which knows no charge, relaxed 24 starts, with the guest or its neighbours pushed off each site. r²SCAN relaxed every atom, from each ideal site, shaken and without symmetry. The plane waves faded out smoothly about a cutoff of 390 eV, with Gaussian smearing of 0.01 eV, and energies are taken to zero width. The k-mesh was 2×2×1, shifted off Γ. The DFT code's search for lower electronic states ran on each final structure, and included magnetic ones. HSE06 and PBEsol repeated the main sites as single points on r²SCAN's structures, at 390 and 390 eV. The structures were scaled by 1.000 for PBEsol, which brings the pure host to that functional's own volume. There is no spin–orbit coupling, and no vibration or temperature. Neighbours are listed out to 2.30 Å, or to 1.22 times the nearest one's distance if that is more.", "known_errors": "No segregation energy has been checked against a measurement. Wider or longer cells moved ten guests' energies by 0.003 eV (3%) on average, and at most by 0.019. A search with about three times the starts, and harder shakes, changed one of 32 cases drawn at random by over 0.01 eV: an interstitial H, by 0.08. None of those guests had a lone pair.", "segregation_energy_on_the_site_nearest_the_fault's_middle_eV": {"r2SCAN": 0.068, "HSE06": 0.068, "PBEsol": 0.061}, "agreement": "The methods agree on the sign. They span 0.007, or 11% of their mean size.", "lowest_site_near_the_fault": {"height_ang": -2.84, "segregation_energy_eV": {"r2SCAN": -0.034, "HSE06": -0.036, "PBEsol": -0.033}}, "sites": [{"height_ang": -0.32, "segregation_energy_eV": {"r2SCAN": 0.068, "HSE06": 0.068, "PBEsol": 0.061}, "r2SCAN": {"without_the_guest": {"stacking": "hexagonal", "neighbours_ang": "3 Si at 1.887, 1 Si at 1.892", "bader_charge_e": -2.89}, "neighbours_ang": "3 Si at 1.907, 1 Si at 1.919", "move_off_the_site_ang": 0.01, "bader_charge_e": -2.93, "gap_on_a_mesh_that_misses_the_band_edges_eV": 1.54}}, {"height_ang": 2.21, "segregation_energy_eV": {"r2SCAN": 0.223, "HSE06": 0.226, "PBEsol": 0.214}, "r2SCAN": {"without_the_guest": {"stacking": "hexagonal", "neighbours_ang": "3 Si at 1.886, 1 Si at 1.892", "bader_charge_e": -2.89}, "neighbours_ang": "3 Si at 1.905, 1 Si at 1.917", "move_off_the_site_ang": 0.01, "bader_charge_e": -2.92, "gap_on_a_mesh_that_misses_the_band_edges_eV": 1.47}}, {"height_ang": -2.84, "segregation_energy_eV": {"r2SCAN": -0.034, "HSE06": -0.036, "PBEsol": -0.033}, "r2SCAN": {"without_the_guest": {"stacking": "cubic", "neighbours_ang": "4 Si at 1.888", "bader_charge_e": -2.89}, "neighbours_ang": "4 Si at 1.908", "move_off_the_site_ang": 0.0, "bader_charge_e": -2.93, "gap_on_a_mesh_that_misses_the_band_edges_eV": 1.65}}, {"height_ang": 4.72, "segregation_energy_eV": {"r2SCAN": 0.248}, "r2SCAN": {"without_the_guest": {"stacking": "cubic", "neighbours_ang": "4 Si at 1.886", "bader_charge_e": -2.89}, "neighbours_ang": "4 Si at 1.906", "move_off_the_site_ang": 0.0, "bader_charge_e": -2.93, "gap_on_a_mesh_that_misses_the_band_edges_eV": 1.49}}, {"height_ang": 12.27, "segregation_energy_eV": {"r2SCAN": 0.251}, "r2SCAN": {"without_the_guest": {"stacking": "cubic", "neighbours_ang": "4 Si at 1.886", "bader_charge_e": -2.89}, "neighbours_ang": "4 Si at 1.907", "move_off_the_site_ang": 0.0, "bader_charge_e": -2.93, "gap_on_a_mesh_that_misses_the_band_edges_eV": 1.68}}, {"height_ang": -12.9, "role": "the reference", "stands_at_eV": 0.0, "r2SCAN": {"without_the_guest": {"stacking": "cubic", "neighbours_ang": "4 Si at 1.886", "bader_charge_e": -2.89}, "neighbours_ang": "4 Si at 1.907", "move_off_the_site_ang": 0.0, "bader_charge_e": -2.93, "gap_on_a_mesh_that_misses_the_band_edges_eV": 1.76}}], "clean_fault_r2SCAN": {"energy_mJ_per_m2": 16.6, "expansion_along_the_normal_ang": 0.017, "volume_for_each_site_ang3": 10.34}, "perfect_crystal_r2SCAN": {"space_group": "F-43m (216)", "unstrained_cell_to_which_the_indices_refer": {"a_ang": 4.356, "b_ang": 4.356, "c_ang": 4.356, "alpha": 90.0, "beta": 90.0, "gamma": 90.0}, "bulk_modulus_at_fixed_shape_and_sites_GPa": 227, "unstrained_gap_eV": 1.72}, "structures_r2SCAN": {"about": "The atoms are those nearest the guest, in Å from it, with z along the fault's normal.", "cell_ang": [[9.241, -5.336, 0.0], [0.0, 10.671, 0.0], [0.0, 0.0, 27.684]], "at_a_height_of_-0.32_ang": ["B 0.000 0.000 0.000", "Si 1.557 0.899 0.634", "Si 0.000 -1.798 0.634", "Si -1.557 0.899 0.634", "Si 0.000 0.000 -1.919", "C 1.560 2.691 -0.004", "C 3.110 0.006 -0.004", "C -1.550 -2.697 -0.004", "C 1.550 -2.696 -0.004", "C -3.110 0.006 -0.004", "C -1.560 2.691 -0.004", "C 1.558 0.900 2.545", "C 0.000 -1.799 2.545", "C -1.558 0.900 2.545", "Si 0.000 0.000 3.123", "C 1.554 0.897 -2.562", "C 0.000 -1.794 -2.562", "C -1.554 0.897 -2.562"], "at_the_reference": ["B 0.000 0.000 0.000", "Si -1.558 -0.899 0.633", "Si 1.558 -0.899 0.633", "Si 0.000 1.799 0.633", "Si 0.000 0.000 -1.909", "C 3.110 -0.003 0.001", "C 1.557 -2.692 0.001", "C 1.553 2.695 0.001", "C -1.558 -2.692 0.001", "C -3.111 -0.003 0.001", "C -1.553 2.695 0.001", "C 1.555 0.898 -2.546", "C -1.558 -0.900 2.542", "C 1.558 -0.900 2.542", "C 0.000 -1.795 -2.546", "C 0.000 1.799 2.542", "C -1.555 0.898 -2.546"]}, "run_times": ["r²SCAN relaxation of the perfect crystal, in the DFT code (2 atoms): 8 s on 8 vCPUs (AMD EPYC).", "r²SCAN relaxation of a fault, with single points of it and of the perfect crystal, in the DFT code, 2 runs (22 to 40 atoms): 28 to 77 s each on 16 vCPUs (AMD EPYC).", "a search of a guest's sites and forms on the learned potential PET-MAD (264 atoms): 180 s on 16 vCPUs (AMD EPYC).", "r²SCAN runs of the wide cell without a guest, in the DFT code, 2 runs (264 atoms): 14 to 47 s each on 16 vCPUs (AMD EPYC).", "r²SCAN relaxation and single point of a guest at one site, in the DFT code, 6 runs (264 atoms): 151 to 213 s each on 16 vCPUs (AMD EPYC).", "HSE06 single points on r²SCAN's structures, in the DFT code (264 atoms): 51 s on one H200.", "PBEsol search for the perfect crystal's volume, in the DFT code (2 atoms): 3 s on 8 vCPUs (AMD EPYC).", "PBEsol single points on r²SCAN's structures, in the DFT code, 4 runs (264 atoms): 79 to 103 s each on 16 vCPUs (AMD EPYC)."]}